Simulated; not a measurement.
{"material": "I-42d ZnGeP₂(110) on F-43m ZnTe(110)", "family": "junctions of semiconductors and insulators", "design": {"substrate": "ZnTe", "film": "ZnGeP2", "fit": 1}, "method": "One abrupt interface between two stoichiometric slabs in vacuum, at 0 K, with the film strained to the substrate. Indices are on the axes of each space group's standard setting. Each crystal was relaxed beforehand in r²SCAN+rVV10 in VASP. The learned potential PET-MAD ranked its faces and endings, and with D3 chose the arrangement, and but for magnetic metals and some other magnets set the film's thinning and inner displacements and each slab's far face, which DFT holds as they are. r²SCAN+rVV10 in our DFT code (PAW, 480 eV, dipole correction) relaxed up to 6 Å on each side of the interface, and the same atoms of each slab alone, for up to three pairs of endings. The values are those of the pair with the highest work of separation less the cost of its two cuts, which is the potential's less what the bare slabs gain in DFT. Band edges are those of the unstrained bulk crystals in HSE06, plus any spin–orbit shift from r²SCAN in VASP, lined up by the atoms' potentials in each slab's middle, and followed to the interface along any field there.", "check_against_measurements": {"summary": "The valence offsets were compared with published measurements on 103 pairs, whatever face was measured, and the conduction offsets on 40, many of them derived from measured gaps. They were 0.91 and 0.93 eV off (root mean square). Half of the valence offsets were within 0.38 eV, but 19 missed by over 1 eV, and the worst by 3.9 eV. Sorted afterwards, those with a face that is said to be made neutral by a partly filled plane, or with a warning of a field, did no better than predicting no change, and those with a gap of over 6 eV were about 1.2 eV off. The work and the dipole are unchecked. About a fifth of the library was added after this comparison: most of its magnets, ordered alloys and semimetals, every crystal of over 24 atoms, and those with Pr, Nd or a noble gas.", "properties": {"valence offset": {"bar": "missed, with a mean error in a change of 0.92 eV, against a bar of 0.35 and 1.76 for predicting no change", "least_change_taken_as_resolved": "0.95 eV"}, "conduction offset": {"bar": "missed, with a mean error in a change of 0.70 eV, against a bar of 0.35 and 1.42 for predicting no change", "least_change_taken_as_resolved": "0.95 eV"}}}, "known_limit": "Our DFT code often warns that a k-mesh, which is shifted off Γ, lacks the crystal's symmetry. For 107 bulk crystals with that warning, the HSE06 gaps were within 0.1 eV of VASP's. Its effect on the slabs is untested.", "warnings": ["Nothing tests how far the two crystals would react in time, or whether this interface could be grown. Other faces, endings or oxygen contents can give very different values."], "substrate": {"formula": "ZnTe", "space_group": "F-43m", "lattice_lengths_A": [6.085, 6.085, 6.085], "face": "(110)", "cells_in_the_ending": 1, "outer_planes_before_relaxing": "ZnTe, ZnTe at 2.2 Å", "on_the_relaxed_bare_face": "each element's outermost atom lies at a depth of 0.0 Å for Te and 0.7 Å for Zn", "hse06_gap_eV": 2.03, "r2scan_rvv10_gap_without_spin_orbit_coupling_eV": 1.83, "spin_orbit_coupling_included": true, "bare_ionisation_energy_eV": 5.37, "bare_electron_affinity_eV": 3.34}, "film": {"formula": "ZnGeP2", "space_group": "I-42d", "lattice_lengths_A": [5.432, 5.432, 10.681], "face": "(110)", "cells_in_the_ending": 1, "outer_planes_before_relaxing": "ZnGeP₂, ZnGeP₂ at 1.9 Å", "on_the_relaxed_bare_face": "each element's outermost atom lies at a depth of 0.0 Å for P, 0.8 Å for Ge and 0.8 Å for Zn", "note": "The lattice lengths are the unstrained crystal's, and the bare levels the strained film's.", "hse06_gap_eV": 1.87, "r2scan_rvv10_gap_without_spin_orbit_coupling_eV": 1.39, "spin_orbit_coupling_included": true, "bare_ionisation_energy_eV": 5.64, "bare_electron_affinity_eV": 3.77}, "fit": "2 cells of ZnGeP₂(110) on 3 of ZnTe(110), with [1-10] along [1-1-2], in 78.6 Å² and 150 atoms; the film is strained by −1.3% and −3.0% in the plane and +1.1% along its normal", "values": {"valence_offset_eV": 0.4, "conduction_offset_eV": 0.23, "work_of_separation_J_per_m2": 0.59, "shortest_distance_across_A": 2.34, "interface_dipole_eV": 0.67, "alignment": "staggered (type II), with the lower conduction edge in ZnTe and the higher valence edge in ZnGeP₂"}, "standard_errors": {}, "definitions": {"valence_offset_eV": "The film's valence edge less the substrate's.", "conduction_offset_eV": "The film's conduction edge less the substrate's.", "work_of_separation_J_per_m2": "The energy to part the interface into two relaxed slabs, with the film still strained.", "shortest_distance_across_A": "The shortest distance between an atom of the substrate and one of the film.", "interface_dipole_eV": "How far joining raises the film's levels against the substrate's, from where a common vacuum level puts them."}, "search": ["the learned potential PET-MAD, with D3's dispersion, relaxed 32 placings, and has a work of separation of 0.64 J/m² for this one", "ZnTe ends, before relaxing and in one cell of its face, in ZnTe, ZnTe at 2.2 Å", "ZnGeP₂ ends, before relaxing and in one cell of its face, in ZnGeP₂, ZnGeP₂ at 1.9 Å"], "other_endings": [], "bonding": "shortest distance across 2.34 Å (P–Zn, the film's atom first); contacts within 1.17 times their covalent radii and 0.7 Å of both atoms' shortest: P–Zn 2.5 per nm² at 2.34–2.37 Å, Ge–Zn 2.5 per nm² at 2.36–2.50 Å, P–Te 2.5 per nm² at 2.50–2.55 Å, Zn–Te 2.5 per nm² at 2.64–2.77 Å", "structure": {"cell_A": [[4.303, 6.085, 0.0], [-8.606, 6.085, 0.0], [0.0, 0.0, 56.0]], "symbols": "Zn Te Zn Te Zn Te Zn Te Zn Te Zn Te Zn Te Zn Te Zn Te Zn Te Zn Te Zn Te Zn Te Zn Te Zn Te Zn Te Zn Te Zn Te Zn Te Zn Te Zn Te Zn Te Zn Te Zn Te Zn Te Zn Te Zn Te P Zn Ge P P Zn Ge P P Zn Ge P P Zn Ge P P Zn Ge P P Zn Ge P P Zn Ge P P Zn Ge P P Zn Ge P P Zn Ge P P Zn Ge P P Zn Ge P P Zn Ge P P Zn Ge P P Zn Ge P P Zn Ge P P Zn Ge P P Zn Ge P P Zn Ge P P Zn Ge P P Zn Ge P P Zn Ge P P Zn Ge P P Zn Ge P", "substrate_atoms": 54, "positions_from_the_learned_potential_A": [[-4.31, 5.62, 8.1], [-2.15, 10.49, 7.37], [-2.15, 9.14, 9.64], [-4.31, 7.61, 9.74], [-4.3, 12.16, 11.89], [-2.15, 10.63, 11.84], [-2.15, 9.13, 14.01], [-4.3, 7.61, 14.01], [-4.3, 6.09, 16.16], [-2.15, 10.65, 16.16], [-2.15, 9.13, 18.31], [-4.3, 7.61, 18.31], [-4.3, 6.12, 20.45], [-6.45, 4.62, 20.44], [-2.07, 9.04, 22.46], [-4.29, 7.69, 22.57], [-4.22, 6.22, 24.72], [-6.35, 4.69, 24.42], [-4.31, 11.7, 8.1], [2.15, 4.4, 7.37], [2.15, 3.06, 9.64], [-0.0, 1.53, 9.74], [0.0, 6.07, 11.89], [2.15, 4.55, 11.84], [-6.45, 9.13, 14.01], [-0.0, 1.52, 14.01], [0.0, 0.0, 16.16], [2.15, 4.56, 16.16], [2.15, 3.04, 18.31], [-0.0, 1.52, 18.31], [4.27, 6.1, 20.51], [2.17, 4.51, 20.55], [2.09, 3.01, 22.76], [-0.04, 1.48, 22.79], [-0.1, 0.69, 25.35], [2.38, 4.29, 25.14], [-0.01, 5.62, 8.1], [-2.15, 4.4, 7.37], [-2.15, 3.06, 9.64], [-0.0, 7.61, 9.74], [-4.3, 6.07, 11.89], [-2.15, 4.55, 11.84], [-2.15, 3.04, 14.01], [0.0, 7.61, 14.01], [-0.0, 6.09, 16.16], [-2.15, 4.56, 16.16], [-2.15, 3.04, 18.31], [-0.0, 7.61, 18.31], [0.04, 6.0, 20.35], [-2.16, 4.6, 20.4], [-2.08, 3.06, 22.48], [0.1, 7.62, 22.4], [-0.49, 6.55, 24.61], [-2.21, 4.62, 24.55], [-0.71, 7.33, 48.63], [-0.55, 0.44, 47.87], [-0.59, 9.39, 47.88], [-5.02, 10.33, 48.36], [0.26, 4.39, 46.32], [0.14, 6.71, 46.45], [-1.91, 3.62, 46.34], [2.36, 7.41, 46.27], [-5.13, 10.45, 44.39], [-0.86, 9.71, 44.35], [3.42, 6.65, 44.36], [-0.86, 7.39, 44.38], [2.36, 7.4, 42.44], [-1.96, 3.63, 42.43], [0.19, 6.67, 42.43], [0.23, 4.38, 42.41], [-0.85, 7.42, 40.5], [3.42, 6.67, 40.49], [-0.88, 9.71, 40.49], [-5.17, 10.44, 40.47], [0.21, 4.36, 38.56], [0.19, 6.67, 38.54], [-1.96, 3.62, 38.54], [2.38, 7.42, 38.53], [-5.15, 10.46, 36.62], [-0.88, 9.71, 36.6], [3.42, 6.67, 36.6], [-0.86, 7.4, 36.59], [2.36, 7.4, 34.68], [-1.96, 3.63, 34.66], [0.19, 6.67, 34.66], [0.23, 4.38, 34.64], [-0.85, 7.42, 32.73], [3.42, 6.67, 32.72], [-0.88, 9.71, 32.72], [-5.17, 10.44, 32.7], [0.16, 4.39, 30.83], [0.1, 6.69, 30.73], [-2.0, 3.63, 30.75], [2.28, 7.43, 30.81], [-5.16, 10.48, 28.99], [1.32, 3.6, 29.01], [3.43, 6.7, 28.97], [-0.88, 7.36, 28.7], [-1.74, 1.36, 26.96], [-1.6, 3.65, 26.91], [0.35, 6.72, 26.81], [0.6, 4.42, 26.98], [-7.16, 7.33, 48.63], [-2.7, 6.52, 47.87], [1.56, 3.31, 47.88], [-2.87, 4.24, 48.36], [-6.2, 4.39, 46.32], [-6.32, 6.71, 46.45], [-4.06, 9.71, 46.34], [-4.1, 7.41, 46.27], [-2.97, 4.36, 44.39], [1.29, 3.63, 44.35], [-3.04, 6.65, 44.36], [-7.31, 7.39, 44.38], [-4.09, 7.4, 42.44], [-4.11, 9.71, 42.43], [-6.26, 6.67, 42.43], [-1.93, 10.46, 42.41], [-7.3, 7.42, 40.5], [-3.03, 6.67, 40.49], [1.27, 3.62, 40.49], [-3.02, 4.36, 40.47], [-1.94, 10.44, 38.56], [-6.26, 6.67, 38.54], [-4.11, 9.71, 38.54], [-4.08, 7.42, 38.53], [-3.0, 4.38, 36.62], [1.27, 3.63, 36.6], [-3.04, 6.67, 36.6], [-7.32, 7.4, 36.59], [-4.09, 7.4, 34.68], [-4.11, 9.71, 34.66], [-6.26, 6.67, 34.66], [-1.93, 10.46, 34.64], [-7.3, 7.42, 32.73], [-3.03, 6.67, 32.72], [1.27, 3.62, 32.72], [-3.02, 4.36, 32.7], [-1.86, 10.41, 30.74], [-6.18, 6.63, 30.85], [-4.04, 9.7, 30.81], [-4.01, 7.4, 30.71], [-2.95, 4.35, 28.73], [-0.84, 9.66, 28.67], [-3.1, 6.65, 28.67], [-7.33, 7.4, 29.02], [-4.43, 7.31, 26.79], [-4.33, 9.61, 26.99], [-6.72, 6.7, 26.93], [-2.2, 10.45, 26.91]], "relaxed_positions_A": [[-4.31, 5.62, 8.1], [-2.15, 10.49, 7.37], [-2.15, 9.14, 9.64], [-4.31, 7.61, 9.74], [-4.3, 12.16, 11.89], [-2.15, 10.63, 11.84], [-2.15, 9.13, 14.01], [-4.3, 7.61, 14.01], [-4.3, 6.09, 16.16], [-2.15, 10.65, 16.16], [-2.15, 9.13, 18.31], [-4.3, 7.61, 18.31], [-4.31, 6.12, 20.47], [-6.46, 4.61, 20.44], [-2.07, 9.03, 22.46], [-4.29, 7.7, 22.56], [-4.2, 6.23, 24.72], [-6.33, 4.69, 24.4], [-4.31, 11.7, 8.1], [2.15, 4.4, 7.37], [2.15, 3.06, 9.64], [-0.0, 1.53, 9.74], [0.0, 6.07, 11.89], [2.15, 4.55, 11.84], [-6.45, 9.13, 14.01], [0.0, 1.52, 14.01], [0.0, 0.0, 16.16], [2.15, 4.56, 16.16], [2.15, 3.04, 18.31], [0.0, 1.52, 18.31], [4.27, 6.09, 20.53], [2.16, 4.49, 20.54], [2.06, 2.99, 22.78], [-0.05, 1.47, 22.79], [-0.06, 0.78, 25.41], [2.36, 4.3, 25.13], [-0.01, 5.62, 8.1], [-2.15, 4.4, 7.37], [-2.15, 3.06, 9.64], [-0.0, 7.61, 9.74], [-4.3, 6.07, 11.89], [-2.15, 4.55, 11.84], [-2.15, 3.04, 14.01], [0.0, 7.61, 14.01], [0.0, 6.09, 16.16], [-2.15, 4.56, 16.16], [-2.15, 3.04, 18.31], [0.0, 7.61, 18.31], [0.04, 5.98, 20.36], [-2.17, 4.59, 20.4], [-2.08, 3.06, 22.49], [0.09, 7.61, 22.39], [-0.48, 6.53, 24.61], [-2.22, 4.61, 24.56], [-0.71, 7.32, 48.64], [-0.55, 0.43, 47.88], [-0.59, 9.39, 47.89], [-5.02, 10.32, 48.38], [0.26, 4.38, 46.34], [0.14, 6.71, 46.46], [-1.91, 3.62, 46.35], [2.36, 7.41, 46.28], [-5.12, 10.44, 44.4], [-0.86, 9.71, 44.36], [3.42, 6.65, 44.37], [-0.85, 7.39, 44.39], [2.37, 7.4, 42.46], [-1.96, 3.62, 42.44], [0.2, 6.66, 42.44], [0.23, 4.37, 42.43], [-0.84, 7.41, 40.52], [3.42, 6.67, 40.5], [-0.88, 9.7, 40.5], [-5.16, 10.44, 40.48], [0.22, 4.35, 38.57], [0.2, 6.66, 38.56], [-1.96, 3.62, 38.56], [2.38, 7.41, 38.54], [-5.15, 10.46, 36.63], [-0.88, 9.71, 36.62], [3.42, 6.66, 36.62], [-0.86, 7.4, 36.6], [2.37, 7.4, 34.69], [-1.96, 3.62, 34.67], [0.2, 6.66, 34.67], [0.23, 4.37, 34.66], [-0.84, 7.41, 32.75], [3.42, 6.67, 32.73], [-0.88, 9.7, 32.73], [-5.16, 10.44, 32.72], [0.16, 4.39, 30.84], [0.1, 6.7, 30.74], [-2.0, 3.63, 30.77], [2.29, 7.42, 30.82], [-5.16, 10.47, 28.98], [1.31, 3.59, 29.01], [3.43, 6.7, 28.96], [-0.87, 7.38, 28.7], [-1.76, 1.37, 26.95], [-1.6, 3.66, 26.94], [0.34, 6.7, 26.82], [0.61, 4.41, 26.97], [-7.16, 7.32, 48.64], [-2.7, 6.52, 47.88], [1.56, 3.3, 47.89], [-2.87, 4.24, 48.38], [-6.19, 4.38, 46.34], [-6.31, 6.71, 46.46], [-4.06, 9.7, 46.35], [-4.09, 7.41, 46.28], [-2.97, 4.36, 44.4], [1.29, 3.62, 44.36], [-3.03, 6.65, 44.37], [-7.31, 7.39, 44.39], [-4.09, 7.4, 42.46], [-4.11, 9.71, 42.44], [-6.26, 6.66, 42.44], [-1.92, 10.46, 42.43], [-7.3, 7.41, 40.52], [-3.03, 6.67, 40.5], [1.27, 3.62, 40.5], [-3.01, 4.36, 40.48], [-1.94, 10.44, 38.57], [-6.26, 6.66, 38.56], [-4.11, 9.7, 38.56], [-4.07, 7.41, 38.54], [-3.0, 4.37, 36.63], [1.27, 3.62, 36.62], [-3.03, 6.66, 36.62], [-7.32, 7.4, 36.6], [-4.09, 7.4, 34.69], [-4.11, 9.71, 34.67], [-6.26, 6.66, 34.67], [-1.92, 10.46, 34.66], [-7.3, 7.41, 32.75], [-3.03, 6.67, 32.73], [1.27, 3.62, 32.73], [-3.01, 4.36, 32.72], [-1.86, 10.41, 30.75], [-6.18, 6.62, 30.87], [-4.04, 9.69, 30.82], [-4.01, 7.39, 30.71], [-2.95, 4.36, 28.74], [-0.85, 9.68, 28.68], [-3.09, 6.66, 28.68], [-7.32, 7.39, 29.03], [-4.43, 7.3, 26.79], [-4.35, 9.59, 26.98], [-6.71, 6.69, 26.94], [-2.22, 10.44, 26.87]], "largest_force_eV_per_A": 0.031}, "run_times": ["structure search with the learned potential PET-MAD and D3 (150 atoms): 275 s on 16 vCPUs (AMD EPYC).", "r²SCAN+rVV10 potentials and edges of a bulk crystal in our DFT code, 2 runs (2 to 8 atoms): 4 to 5 s each on 16 vCPUs (AMD EPYC).", "HSE06 band edges of a bulk crystal in our DFT code, 2 runs (2 to 8 atoms): 21 to 26 s each on 16 vCPUs (AMD EPYC, Intel Xeon).", "r²SCAN+rVV10 relaxation of a slab in our DFT code, 3 runs (54 to 150 atoms): 28 to 200 s each on 16 vCPUs (AMD EPYC).", "r²SCAN+rVV10 single point of a slab in our DFT code, 3 runs (54 to 150 atoms): 33 to 199 s each on 16 vCPUs (AMD EPYC)."]}